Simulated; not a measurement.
{"series": "Diffusion of Si along grain boundaries of Ru (hcp)", "what_changes": "the boundary", "about": "These values are gathered from the members' own records, and the series may have further members that aren't given here. A pair of members is compared in the methods that have both. The methods disagree on it if two put it in opposite orders, each by more than any stated margin, and it's otherwise too close to tell if one is within that margin. Signs are counted likewise. A percentage is null where the mean size is within the margin. Agreement between methods doesn't show that they're right.", "quantities": [{"quantity": "activation energy in the easiest direction, in eV", "methods_and_checks": ["r²SCAN forms and saddles in the DFT code, from a learned potential's search, with the other methods as single points on those structures, scaled to their own lattices. They're at 0 K, with one defect in a small periodic cell. Each activation energy counts from the lowest state in its own cell, so a boundary that binds the mover can have a higher one than the crystal and still carry more. H, B, C, N and O were made to travel only as interstitials. This sort missed its lab check, of activation energies in metals. Differences between guests in one metal were off by 0.41 eV, or 148% of their measured size. Differences between metals' self-diffusion were off by 0.50 eV, or 54% of their measured size. Most guests' measurements are of the triple product, which includes segregation, and were compared with the route's top over the guest in the perfect crystal. The median of three of our higher-energy boundaries stood for a polycrystal. Each was taken in its easiest direction, though a real polycrystal needs the harder ones too."], "members": [{"member": "Σ13 (31-40)[0001] symmetric tilt boundary", "r²SCAN": 2.7, "PBEsol": 2.86, "RPBE": 2.52}, {"member": "(10-11)[1-210] symmetric tilt boundary", "r²SCAN": 3.85, "PBEsol": 4.07, "RPBE": 3.59}, {"member": "(11-22)[1-100] symmetric tilt boundary", "r²SCAN": 3.52, "PBEsol": 3.75, "RPBE": 3.3}, {"member": "(10-13)[1-210] symmetric tilt boundary", "r²SCAN": 3.06, "PBEsol": 3.31, "RPBE": 2.89}, {"member": "(10-12)[1-210] symmetric tilt boundary", "r²SCAN": 3.42, "PBEsol": 3.66, "RPBE": 3.19}, {"member": "(11-21)[1-100] symmetric tilt boundary", "r²SCAN": 3.07, "PBEsol": 3.27, "RPBE": 2.87}, {"member": "(20-21)[1-210] symmetric tilt boundary", "r²SCAN": 2.89, "PBEsol": 3.15, "RPBE": 2.7}, {"member": "Σ7 (0001) twist boundary", "r²SCAN": 3.29, "PBEsol": 3.54, "RPBE": 3.08}, {"member": "Σ7 (21-30)[0001] symmetric tilt boundary", "r²SCAN": 1.92, "PBEsol": 2.07, "RPBE": 1.78}, {"member": "(11-23)[1-100] symmetric tilt boundary", "r²SCAN": 1.64, "PBEsol": 1.76, "RPBE": 1.5}, {"member": "(21-31) twin boundary", "r²SCAN": 2.1, "PBEsol": 2.21, "RPBE": 1.94}, {"member": "(11-24)[1-100] symmetric tilt boundary", "r²SCAN": 2.22, "PBEsol": 2.25, "RPBE": 2.03}], "agreement": {"margin": 0.05, "all methods": {"on_each_member's_sign": {"agree": 12, "disagree": 0}, "on_each_pair's_order": {"agree": 64, "disagree": 0, "too_close_to_tell": 2}}, "PBEsol against r²SCAN": {"on_each_member's_sign": {"agree": 12, "disagree": 0}, "on_each_pair's_order": {"agree": 64, "disagree": 0, "too_close_to_tell": 2}, "mean_difference": 0.185, "mean_absolute_difference_as_percent_of_the_mean_size": 6.6, "mean_absolute_difference_in_changes_between_members_as_percent_of_their_mean_size": 9.9}, "RPBE against r²SCAN": {"on_each_member's_sign": {"agree": 12, "disagree": 0}, "on_each_pair's_order": {"agree": 65, "disagree": 0, "too_close_to_tell": 1}, "mean_difference": -0.191, "mean_absolute_difference_as_percent_of_the_mean_size": 6.8, "mean_absolute_difference_in_changes_between_members_as_percent_of_their_mean_size": 5.1}}}, {"quantity": "segregation energy of the lowest state, in eV (negative where it's bound)", "methods_and_checks": ["r²SCAN forms and saddles in the DFT code, from a learned potential's search, with the other methods as single points on those structures, scaled to their own lattices. They're at 0 K, with one defect in a small periodic cell. Each activation energy counts from the lowest state in its own cell, so a boundary that binds the mover can have a higher one than the crystal and still carry more. H, B, C, N and O were made to travel only as interstitials. This sort missed its lab check, of activation energies in metals. Differences between guests in one metal were off by 0.41 eV, or 148% of their measured size. Differences between metals' self-diffusion were off by 0.50 eV, or 54% of their measured size. Most guests' measurements are of the triple product, which includes segregation, and were compared with the route's top over the guest in the perfect crystal. The median of three of our higher-energy boundaries stood for a polycrystal. Each was taken in its easiest direction, though a real polycrystal needs the harder ones too."], "members": [{"member": "Σ13 (31-40)[0001] symmetric tilt boundary", "r²SCAN": -1.45, "PBEsol": -1.47, "RPBE": -1.36}, {"member": "(10-11)[1-210] symmetric tilt boundary", "r²SCAN": -0.84, "PBEsol": -0.84, "RPBE": -0.78}, {"member": "(11-22)[1-100] symmetric tilt boundary", "r²SCAN": -0.33, "PBEsol": -0.35, "RPBE": -0.32}, {"member": "(10-13)[1-210] symmetric tilt boundary", "r²SCAN": -0.7, "PBEsol": -0.72, "RPBE": -0.66}, {"member": "(10-12)[1-210] symmetric tilt boundary", "r²SCAN": -1.07, "PBEsol": -1.08, "RPBE": -1.0}, {"member": "(11-21)[1-100] symmetric tilt boundary", "r²SCAN": -0.75, "PBEsol": -0.77, "RPBE": -0.71}, {"member": "(20-21)[1-210] symmetric tilt boundary", "r²SCAN": -0.66, "PBEsol": -0.68, "RPBE": -0.64}, {"member": "Σ7 (0001) twist boundary", "r²SCAN": -0.62, "PBEsol": -0.64, "RPBE": -0.59}, {"member": "Σ7 (21-30)[0001] symmetric tilt boundary", "r²SCAN": -1.37, "PBEsol": -1.42, "RPBE": -1.31}, {"member": "(11-23)[1-100] symmetric tilt boundary", "r²SCAN": -1.02, "PBEsol": -1.06, "RPBE": -0.97}, {"member": "(21-31) twin boundary", "r²SCAN": -1.13, "PBEsol": -1.16, "RPBE": -1.08}, {"member": "(11-24)[1-100] symmetric tilt boundary", "r²SCAN": -1.17, "PBEsol": -1.16, "RPBE": -1.12}], "agreement": {"margin": 0.05, "all methods": {"on_each_member's_sign": {"agree": 12, "disagree": 0}, "on_each_pair's_order": {"agree": 60, "disagree": 0, "too_close_to_tell": 6}}, "PBEsol against r²SCAN": {"on_each_member's_sign": {"agree": 12, "disagree": 0}, "on_each_pair's_order": {"agree": 60, "disagree": 0, "too_close_to_tell": 6}, "mean_difference": -0.02, "mean_absolute_difference_as_percent_of_the_mean_size": 2.3, "mean_absolute_difference_in_changes_between_members_as_percent_of_their_mean_size": 4.5}, "RPBE against r²SCAN": {"on_each_member's_sign": {"agree": 12, "disagree": 0}, "on_each_pair's_order": {"agree": 60, "disagree": 0, "too_close_to_tell": 6}, "mean_difference": 0.0475, "mean_absolute_difference_as_percent_of_the_mean_size": 5.1, "mean_absolute_difference_in_changes_between_members_as_percent_of_their_mean_size": 6.4}}}, {"quantity": "activation energy in the easiest direction less the perfect crystal's, in eV", "methods_and_checks": ["r²SCAN forms and saddles in the DFT code, from a learned potential's search, with the other methods as single points on those structures, scaled to their own lattices. They're at 0 K, with one defect in a small periodic cell. Each activation energy counts from the lowest state in its own cell, so a boundary that binds the mover can have a higher one than the crystal and still carry more. H, B, C, N and O were made to travel only as interstitials. This sort missed its lab check, of activation energies in metals. Differences between guests in one metal were off by 0.41 eV, or 148% of their measured size. Differences between metals' self-diffusion were off by 0.50 eV, or 54% of their measured size. Most guests' measurements are of the triple product, which includes segregation, and were compared with the route's top over the guest in the perfect crystal. The median of three of our higher-energy boundaries stood for a polycrystal. Each was taken in its easiest direction, though a real polycrystal needs the harder ones too."], "members": [{"member": "Σ13 (31-40)[0001] symmetric tilt boundary", "r²SCAN": -1.62, "PBEsol": -1.76, "RPBE": -1.49}, {"member": "(10-11)[1-210] symmetric tilt boundary", "r²SCAN": -0.47, "PBEsol": -0.55, "RPBE": -0.43}, {"member": "(11-22)[1-100] symmetric tilt boundary", "r²SCAN": -0.8, "PBEsol": -0.87, "RPBE": -0.72}, {"member": "(10-13)[1-210] symmetric tilt boundary", "r²SCAN": -1.26, "PBEsol": -1.31, "RPBE": -1.12}, {"member": "(10-12)[1-210] symmetric tilt boundary", "r²SCAN": -0.9, "PBEsol": -0.96, "RPBE": -0.83}, {"member": "(11-21)[1-100] symmetric tilt boundary", "r²SCAN": -1.25, "PBEsol": -1.35, "RPBE": -1.15}, {"member": "(20-21)[1-210] symmetric tilt boundary", "r²SCAN": -1.43, "PBEsol": -1.47, "RPBE": -1.32}, {"member": "Σ7 (0001) twist boundary", "r²SCAN": -1.03, "PBEsol": -1.09, "RPBE": -0.93}, {"member": "Σ7 (21-30)[0001] symmetric tilt boundary", "r²SCAN": -2.4, "PBEsol": -2.55, "RPBE": -2.24}, {"member": "(11-23)[1-100] symmetric tilt boundary", "r²SCAN": -2.68, "PBEsol": -2.86, "RPBE": -2.52}, {"member": "(21-31) twin boundary", "r²SCAN": -2.22, "PBEsol": -2.41, "RPBE": -2.08}, {"member": "(11-24)[1-100] symmetric tilt boundary", "r²SCAN": -2.1, "PBEsol": -2.37, "RPBE": -1.98}], "agreement": {"margin": 0.05, "all methods": {"on_each_member's_sign": {"agree": 12, "disagree": 0}, "on_each_pair's_order": {"agree": 64, "disagree": 0, "too_close_to_tell": 2}}, "PBEsol against r²SCAN": {"on_each_member's_sign": {"agree": 12, "disagree": 0}, "on_each_pair's_order": {"agree": 64, "disagree": 0, "too_close_to_tell": 2}, "mean_difference": -0.116, "mean_absolute_difference_as_percent_of_the_mean_size": 7.7, "mean_absolute_difference_in_changes_between_members_as_percent_of_their_mean_size": 9.7}, "RPBE against r²SCAN": {"on_each_member's_sign": {"agree": 12, "disagree": 0}, "on_each_pair's_order": {"agree": 65, "disagree": 0, "too_close_to_tell": 1}, "mean_difference": 0.113, "mean_absolute_difference_as_percent_of_the_mean_size": 7.4, "mean_absolute_difference_in_changes_between_members_as_percent_of_their_mean_size": 5.2}}}, {"quantity": "activation energy of that mover's dilute flux in the easiest direction less the perfect crystal's, in eV (with the segregation energy counted)", "methods_and_checks": ["r²SCAN forms and saddles in the DFT code, from a learned potential's search, with the other methods as single points on those structures, scaled to their own lattices. They're at 0 K, with one defect in a small periodic cell. Each activation energy counts from the lowest state in its own cell, so a boundary that binds the mover can have a higher one than the crystal and still carry more. H, B, C, N and O were made to travel only as interstitials. This sort missed its lab check, of activation energies in metals. Differences between guests in one metal were off by 0.41 eV, or 148% of their measured size. Differences between metals' self-diffusion were off by 0.50 eV, or 54% of their measured size. Most guests' measurements are of the triple product, which includes segregation, and were compared with the route's top over the guest in the perfect crystal. The median of three of our higher-energy boundaries stood for a polycrystal. Each was taken in its easiest direction, though a real polycrystal needs the harder ones too."], "members": [{"member": "Σ13 (31-40)[0001] symmetric tilt boundary", "r²SCAN": -3.07, "PBEsol": -3.23, "RPBE": -2.86}, {"member": "(10-11)[1-210] symmetric tilt boundary", "r²SCAN": -1.31, "PBEsol": -1.39, "RPBE": -1.21}, {"member": "(11-22)[1-100] symmetric tilt boundary", "r²SCAN": -1.13, "PBEsol": -1.22, "RPBE": -1.04}, {"member": "(10-13)[1-210] symmetric tilt boundary", "r²SCAN": -1.96, "PBEsol": -2.04, "RPBE": -1.78}, {"member": "(10-12)[1-210] symmetric tilt boundary", "r²SCAN": -1.97, "PBEsol": -2.04, "RPBE": -1.82}, {"member": "(11-21)[1-100] symmetric tilt boundary", "r²SCAN": -2.0, "PBEsol": -2.12, "RPBE": -1.86}, {"member": "(20-21)[1-210] symmetric tilt boundary", "r²SCAN": -2.09, "PBEsol": -2.15, "RPBE": -1.96}, {"member": "Σ7 (0001) twist boundary", "r²SCAN": -1.65, "PBEsol": -1.73, "RPBE": -1.53}, {"member": "Σ7 (21-30)[0001] symmetric tilt boundary", "r²SCAN": -3.77, "PBEsol": -3.98, "RPBE": -3.54}, {"member": "(11-23)[1-100] symmetric tilt boundary", "r²SCAN": -3.7, "PBEsol": -3.92, "RPBE": -3.49}, {"member": "(21-31) twin boundary", "r²SCAN": -3.35, "PBEsol": -3.57, "RPBE": -3.16}, {"member": "(11-24)[1-100] symmetric tilt boundary", "r²SCAN": -3.27, "PBEsol": -3.54, "RPBE": -3.11}], "agreement": {"margin": 0.05, "all methods": {"on_each_member's_sign": {"agree": 12, "disagree": 0}, "on_each_pair's_order": {"agree": 60, "disagree": 0, "too_close_to_tell": 6}}, "PBEsol against r²SCAN": {"on_each_member's_sign": {"agree": 12, "disagree": 0}, "on_each_pair's_order": {"agree": 61, "disagree": 0, "too_close_to_tell": 5}, "mean_difference": -0.138, "mean_absolute_difference_as_percent_of_the_mean_size": 5.7, "mean_absolute_difference_in_changes_between_members_as_percent_of_their_mean_size": 7.7}, "RPBE against r²SCAN": {"on_each_member's_sign": {"agree": 12, "disagree": 0}, "on_each_pair's_order": {"agree": 61, "disagree": 0, "too_close_to_tell": 5}, "mean_difference": 0.159, "mean_absolute_difference_as_percent_of_the_mean_size": 6.5, "mean_absolute_difference_in_changes_between_members_as_percent_of_their_mean_size": 5.0}}}]}